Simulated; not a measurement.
{"series": "Wet etching by two HF, with 3 further water molecules: Si–CH₃, with OH or F on the centre", "what_changes": "the number of F groups on the centre", "about": "These values are gathered from the members' own records, and the series may have further members that aren't given here. A pair of members is compared in the methods that have both. The methods disagree on it if two put it in opposite orders, each by more than any stated margin, and it's otherwise too close to tell if one is within that margin. Signs are counted likewise. A percentage is null where the mean size is within the margin. Agreement between methods doesn't show that they're right.", "quantities": [{"quantity": "the free-energy barrier at 25 °C, in kJ/mol, as the largest rise from the separate reactants, their complex or an intermediate", "methods_and_checks": ["Each cluster is a free molecule, whose name gives the bond that breaks after a dash, or as atoms 1 and 2 of its SMILES, and one step's rate isn't a film's etch rate. The functionals' values are def2-TZVPD single points by PySCF 2.15.1, in SMD water unless another continuum is named, on B3LYP-D4's structures, which a learned potential proposed, and with B3LYP-D4's vibrations. Any CCSD(T) is Psi4 1.11's DLPNO, with MP2's correction to the basis limit and ωB97M-V's solvation. The separate reactants are the cluster alone, and the etchant with its waters, each at 1 mol/L but for water, which is pure. Every method's barrier is along the path whose top is the lowest found by ωB97M-V, though it may start from a minimum beside that path, and every method's highest free energy is on that same path, which needn't be the lowest by the other methods. These calculations missed their check against measurements. ωB97M-V's barriers are 13 kJ/mol (17%) off on average for molecules in water, and order 49 of 53 clearly different pairs rightly, but its differences are about as far off as the measured ones are large. Against films' etch rates it's 27 kJ/mol (30%) off for Si, Ge and their compounds, and 44 (54%) too low for metals' oxides. It orders only 24 of 35 clear pairs of films rightly, and wrongly makes nitride faster than silica in dilute HF, and Ge slower than Si in H₂O₂.", "The etchant's parts start together, and the cost of bringing them together from a dilute bath is left out."], "members": [{"member": "Si(OH)₃–CH₃", "note": "Associative. Its zero leaves out the coming together of HF and HF from a dilute bath, whose free energy is +4 kJ/mol by ωB97M-V at 1 mol/L, from three waters round each.", "ωB97M-V": 167.6, "PBE0-D3(BJ)": 164.4, "r²SCAN-D4": 146.9, "LC-ωPBE-D3(BJ)": 169.6, "CCSD(T)": 179.5, "ωB97M-V in C-PCM": 173.6}, {"member": "Si(OH)₂F–CH₃", "note": "Associative. Its zero leaves out the coming together of HF and HF from a dilute bath, whose free energy is +4 kJ/mol by ωB97M-V at 1 mol/L, from three waters round each. Its record lists a doubt.", "ωB97M-V": 138.2, "PBE0-D3(BJ)": 144.5, "r²SCAN-D4": 125.9, "LC-ωPBE-D3(BJ)": 144.7, "CCSD(T)": 144.9, "ωB97M-V in C-PCM": 143.9}, {"member": "Si(OH)F₂–CH₃", "note": "Associative. Its zero leaves out the coming together of HF and HF from a dilute bath, whose free energy is +4 kJ/mol by ωB97M-V at 1 mol/L, from three waters round each. Its record lists a doubt.", "ωB97M-V": 136.9, "PBE0-D3(BJ)": 150.0, "r²SCAN-D4": 126.0, "LC-ωPBE-D3(BJ)": 149.3, "CCSD(T)": 147.7, "ωB97M-V in C-PCM": 158.0}, {"member": "SiF₃–CH₃", "note": "Associative. Its zero leaves out the coming together of HF and HF from a dilute bath, whose free energy is +4 kJ/mol by ωB97M-V at 1 mol/L, from three waters round each.", "ωB97M-V": 141.2, "PBE0-D3(BJ)": 141.7, "r²SCAN-D4": 123.0, "LC-ωPBE-D3(BJ)": 143.7, "CCSD(T)": 151.9, "ωB97M-V in C-PCM": 154.6}], "agreement": {"margin": 4.0, "all methods": {"on_each_member's_sign": {"agree": 4, "disagree": 0}, "on_each_pair's_order": {"agree": 3, "disagree": 1, "too_close_to_tell": 2}}, "PBE0-D3(BJ) against ωB97M-V": {"on_each_member's_sign": {"agree": 4, "disagree": 0}, "on_each_pair's_order": {"agree": 3, "disagree": 1, "too_close_to_tell": 2}, "mean_difference": 4.18, "mean_absolute_difference_as_percent_of_the_mean_size": 4.0, "mean_absolute_difference_in_changes_between_members_as_percent_of_their_mean_size": 57.5}, "r²SCAN-D4 against ωB97M-V": {"on_each_member's_sign": {"agree": 4, "disagree": 0}, "on_each_pair's_order": {"agree": 3, "disagree": 0, "too_close_to_tell": 3}, "mean_difference": -15.5, "mean_absolute_difference_as_percent_of_the_mean_size": 10.6, "mean_absolute_difference_in_changes_between_members_as_percent_of_their_mean_size": 37.1}, "LC-ωPBE-D3(BJ) against ωB97M-V": {"on_each_member's_sign": {"agree": 4, "disagree": 0}, "on_each_pair's_order": {"agree": 3, "disagree": 1, "too_close_to_tell": 2}, "mean_difference": 5.85, "mean_absolute_difference_as_percent_of_the_mean_size": 4.0, "mean_absolute_difference_in_changes_between_members_as_percent_of_their_mean_size": 37.0}, "CCSD(T) against ωB97M-V": {"on_each_member's_sign": {"agree": 4, "disagree": 0}, "on_each_pair's_order": {"agree": 4, "disagree": 0, "too_close_to_tell": 2}, "mean_difference": 10.0, "mean_absolute_difference_as_percent_of_the_mean_size": 6.9, "mean_absolute_difference_in_changes_between_members_as_percent_of_their_mean_size": 16.5}, "ωB97M-V in C-PCM against ωB97M-V": {"on_each_member's_sign": {"agree": 4, "disagree": 0}, "on_each_pair's_order": {"agree": 3, "disagree": 0, "too_close_to_tell": 3}, "mean_difference": 11.6, "mean_absolute_difference_as_percent_of_the_mean_size": 7.9, "mean_absolute_difference_in_changes_between_members_as_percent_of_their_mean_size": 56.4}}}, {"quantity": "the path's highest free energy above the separate reactants at 25 °C, in kJ/mol", "methods_and_checks": ["Each cluster is a free molecule, whose name gives the bond that breaks after a dash, or as atoms 1 and 2 of its SMILES, and one step's rate isn't a film's etch rate. The functionals' values are def2-TZVPD single points by PySCF 2.15.1, in SMD water unless another continuum is named, on B3LYP-D4's structures, which a learned potential proposed, and with B3LYP-D4's vibrations. Any CCSD(T) is Psi4 1.11's DLPNO, with MP2's correction to the basis limit and ωB97M-V's solvation. The separate reactants are the cluster alone, and the etchant with its waters, each at 1 mol/L but for water, which is pure. Every method's barrier is along the path whose top is the lowest found by ωB97M-V, though it may start from a minimum beside that path, and every method's highest free energy is on that same path, which needn't be the lowest by the other methods. These calculations missed their check against measurements. ωB97M-V's barriers are 13 kJ/mol (17%) off on average for molecules in water, and order 49 of 53 clearly different pairs rightly, but its differences are about as far off as the measured ones are large. Against films' etch rates it's 27 kJ/mol (30%) off for Si, Ge and their compounds, and 44 (54%) too low for metals' oxides. It orders only 24 of 35 clear pairs of films rightly, and wrongly makes nitride faster than silica in dilute HF, and Ge slower than Si in H₂O₂.", "The etchant's parts start together, and the cost of bringing them together from a dilute bath is left out."], "members": [{"member": "Si(OH)₃–CH₃", "ωB97M-V": 167.6, "PBE0-D3(BJ)": 164.4, "r²SCAN-D4": 146.9, "LC-ωPBE-D3(BJ)": 169.6, "CCSD(T)": 179.5, "ωB97M-V in C-PCM": 173.6}, {"member": "Si(OH)₂F–CH₃", "ωB97M-V": 138.2, "PBE0-D3(BJ)": 144.5, "r²SCAN-D4": 125.9, "LC-ωPBE-D3(BJ)": 144.7, "CCSD(T)": 144.9, "ωB97M-V in C-PCM": 143.9}, {"member": "Si(OH)F₂–CH₃", "ωB97M-V": 136.9, "PBE0-D3(BJ)": 150.0, "r²SCAN-D4": 126.0, "LC-ωPBE-D3(BJ)": 149.3, "CCSD(T)": 147.7, "ωB97M-V in C-PCM": 158.0}, {"member": "SiF₃–CH₃", "ωB97M-V": 141.2, "PBE0-D3(BJ)": 141.7, "r²SCAN-D4": 123.0, "LC-ωPBE-D3(BJ)": 143.7, "CCSD(T)": 151.9, "ωB97M-V in C-PCM": 154.6}], "agreement": {"margin": 4.0, "all methods": {"on_each_member's_sign": {"agree": 4, "disagree": 0}, "on_each_pair's_order": {"agree": 3, "disagree": 1, "too_close_to_tell": 2}}, "PBE0-D3(BJ) against ωB97M-V": {"on_each_member's_sign": {"agree": 4, "disagree": 0}, "on_each_pair's_order": {"agree": 3, "disagree": 1, "too_close_to_tell": 2}, "mean_difference": 4.18, "mean_absolute_difference_as_percent_of_the_mean_size": 4.0, "mean_absolute_difference_in_changes_between_members_as_percent_of_their_mean_size": 57.5}, "r²SCAN-D4 against ωB97M-V": {"on_each_member's_sign": {"agree": 4, "disagree": 0}, "on_each_pair's_order": {"agree": 3, "disagree": 0, "too_close_to_tell": 3}, "mean_difference": -15.5, "mean_absolute_difference_as_percent_of_the_mean_size": 10.6, "mean_absolute_difference_in_changes_between_members_as_percent_of_their_mean_size": 37.1}, "LC-ωPBE-D3(BJ) against ωB97M-V": {"on_each_member's_sign": {"agree": 4, "disagree": 0}, "on_each_pair's_order": {"agree": 3, "disagree": 1, "too_close_to_tell": 2}, "mean_difference": 5.85, "mean_absolute_difference_as_percent_of_the_mean_size": 4.0, "mean_absolute_difference_in_changes_between_members_as_percent_of_their_mean_size": 37.0}, "CCSD(T) against ωB97M-V": {"on_each_member's_sign": {"agree": 4, "disagree": 0}, "on_each_pair's_order": {"agree": 4, "disagree": 0, "too_close_to_tell": 2}, "mean_difference": 10.0, "mean_absolute_difference_as_percent_of_the_mean_size": 6.9, "mean_absolute_difference_in_changes_between_members_as_percent_of_their_mean_size": 16.5}, "ωB97M-V in C-PCM against ωB97M-V": {"on_each_member's_sign": {"agree": 4, "disagree": 0}, "on_each_pair's_order": {"agree": 3, "disagree": 0, "too_close_to_tell": 3}, "mean_difference": 11.6, "mean_absolute_difference_as_percent_of_the_mean_size": 7.9, "mean_absolute_difference_in_changes_between_members_as_percent_of_their_mean_size": 56.4}}}]}